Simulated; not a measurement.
{"series": "Adsorption of Si2Cl6 on H-ended (100) faces", "what_changes": "the semiconductor", "about": "These values are gathered from the members' own records, and the series may have further members that aren't given here. A pair of members is compared in the methods that have both. The methods disagree on it if two put it in opposite orders, each by more than any stated margin, and it's otherwise too close to tell if one is within that margin. Signs are counted likewise. A percentage is null where the mean size is within the margin. Agreement between methods doesn't show that they're right.", "quantities": [{"quantity": "adsorption energy, in eV", "methods_and_checks": ["Plane-wave PAW DFT, with one adsorbate in a periodic slab's cell. A learned potential proposed the poses, r²SCAN+rVV10 relaxed the best, and the other functionals took its lowest structure, which they relaxed again on metals and left as it was elsewhere, so another form may be lower in them. Each value is for the lowest structure found in which the adsorbate stays whole, counted from the clean slab and the free adsorbate, and is negative for binding. A member that reacted in every start, or in effect in its lowest structure, is missing. Reactions weren't searched for and no barrier was calculated, so a member with no remark on a lower product may be only metastable too. Members can also differ in their cell, as each one's coverage shows, and unlike surfaces in their slab's thickness and in how fully they're ended."], "members": [{"member": "Si(100)-(2×1), with one H on each dimer atom", "note": "0.8 per nm²; no bond to the surface; its class is unchecked against measurements", "r²SCAN+rVV10": -0.47, "rev-vdW-DF2": -0.46, "RPBE-D3": -0.43, "HSE06-D3": -0.7, "ωB97M-V": -0.64}, {"member": "Si₀.₅Ge₀.₅(100)-(2×1), with one H on each dimer atom", "note": "0.8 per nm²; no bond to the surface; its class is unchecked against measurements", "r²SCAN+rVV10": -0.49, "rev-vdW-DF2": -0.45, "RPBE-D3": -0.46, "HSE06-D3": -0.73, "ωB97M-V": -0.66}, {"member": "Ge(100)-(2×1), with one H on each dimer atom", "note": "0.8 per nm²; no bond to the surface; its class is unchecked against measurements", "r²SCAN+rVV10": -0.5, "rev-vdW-DF2": -0.44, "RPBE-D3": -0.46, "HSE06-D3": -0.75, "ωB97M-V": -0.67}], "agreement": {"margin": 0.05, "all methods": {"on_each_member's_sign": {"agree": 3, "disagree": 0}, "on_each_pair's_order": {"agree": 0, "disagree": 0, "too_close_to_tell": 3}}, "rev-vdW-DF2 against r²SCAN+rVV10": {"on_each_member's_sign": {"agree": 3, "disagree": 0}, "on_each_pair's_order": {"agree": 0, "disagree": 0, "too_close_to_tell": 3}, "mean_difference": 0.0367, "mean_absolute_difference_as_percent_of_the_mean_size": 7.5, "mean_absolute_difference_in_changes_between_members_as_percent_of_their_mean_size": null}, "RPBE-D3 against r²SCAN+rVV10": {"on_each_member's_sign": {"agree": 3, "disagree": 0}, "on_each_pair's_order": {"agree": 0, "disagree": 0, "too_close_to_tell": 3}, "mean_difference": 0.0367, "mean_absolute_difference_as_percent_of_the_mean_size": 7.5, "mean_absolute_difference_in_changes_between_members_as_percent_of_their_mean_size": null}, "HSE06-D3 against r²SCAN+rVV10": {"on_each_member's_sign": {"agree": 3, "disagree": 0}, "on_each_pair's_order": {"agree": 0, "disagree": 0, "too_close_to_tell": 3}, "mean_difference": -0.24, "mean_absolute_difference_as_percent_of_the_mean_size": 49.3, "mean_absolute_difference_in_changes_between_members_as_percent_of_their_mean_size": null}, "ωB97M-V against r²SCAN+rVV10": {"on_each_member's_sign": {"agree": 3, "disagree": 0}, "on_each_pair's_order": {"agree": 0, "disagree": 0, "too_close_to_tell": 3}, "mean_difference": -0.17, "mean_absolute_difference_as_percent_of_the_mean_size": 34.9, "mean_absolute_difference_in_changes_between_members_as_percent_of_their_mean_size": null}}}]}